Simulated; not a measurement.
{"material": "Fd-3m Si(111) on P3₁21 BiPO₄(0001)", "family": "junctions of semiconductors and insulators", "design": {"substrate": "BiPO4", "film": "Si", "fit": 1}, "method": "One abrupt interface between two stoichiometric slabs in vacuum, at 0 K, with the film strained to the substrate. Indices are on the axes of each space group's standard setting. Each crystal was relaxed beforehand in r²SCAN+rVV10 in VASP. The learned potential PET-MAD ranked its faces and endings, and with D3 chose the arrangement, and but for magnetic metals and some other magnets set the film's thinning and inner displacements and each slab's far face, which DFT holds as they are. r²SCAN+rVV10 in our DFT code (PAW, 480 eV, dipole correction) relaxed up to 6 Å on each side of the interface, and the same atoms of each slab alone, for up to three pairs of endings. The values are those of the pair with the highest work of separation less the cost of its two cuts, which is the potential's less what the bare slabs gain in DFT. A bare slab of diamond, Si, Ge or SiC is then run again, as a single point, from parallel and opposed spins on its atoms that lack a fourth neighbour. If that lowers it by over 0.02 J/m², the joined cell is run from the same start. A cell that spin lowers by over 0.005 J/m², and leaves with a force of over 0.3 eV/Å, is relaxed again with it, and each cell's lowest state counts. That is done for the first pair of endings, and for any other that trails it by less than the first's bare slabs gain plus 0.15 J/m², and their ranking then counts each joined cell's gain too. Band edges are those of the unstrained bulk crystals in HSE06, plus any spin–orbit shift, lined up by the atoms' potentials in each slab's middle, and followed to the interface along any field there. The spin–orbit shifts of BiPO₄ are HSE06's own, on that build. They're how far the whole zone's edges move, against the mean potential, when the coupling is turned on.", "check_against_measurements": {"summary": "The valence offsets were compared with published measurements on 103 pairs, whatever face was measured, and the conduction offsets on 40, many of them derived from measured gaps. They were 0.91 and 0.93 eV off (root mean square). Half of the valence offsets were within 0.38 eV, but 19 missed by over 1 eV, and the worst by 3.9 eV. Sorted afterwards, those with a face that is said to be made neutral by a partly filled plane, or with a warning of a field, did no better than predicting no change, and those with a gap of over 6 eV were about 1.2 eV off. The work and the dipole are unchecked. About a fifth of the library was added after this comparison: most of its magnets, ordered alloys and semimetals, every crystal of over 24 atoms, and those with Pr, Nd or a noble gas.", "properties": {"valence offset": {"bar": "missed, with a mean error in a change of 0.92 eV, against a bar of 0.35 and 1.76 for predicting no change", "least_change_taken_as_resolved": "0.95 eV"}, "conduction offset": {"bar": "missed, with a mean error in a change of 0.70 eV, against a bar of 0.35 and 1.42 for predicting no change", "least_change_taken_as_resolved": "0.95 eV"}}}, "known_limit": "Our DFT code often warns that a k-mesh, which is shifted off Γ, lacks the crystal's symmetry. For 107 bulk crystals with that warning, the HSE06 gaps were within 0.1 eV of VASP's. Its effect on the slabs is untested.", "warnings": ["Nothing tests how far the two crystals would react in time, or whether this interface could be grown. Other faces, endings or oxygen contents can give very different values."], "caution": "Some of these results are doubtful; see the notes after them.", "substrate": {"formula": "BiPO4", "space_group": "P3_121", "lattice_lengths_A": [6.953, 6.953, 6.444], "face": "(0001)", "cells_in_the_ending": 2, "outer_planes_before_relaxing": "BiO₄, P₂ at 1.1 Å, Bi₂O₆ at 2.1 Å, O₂ at 2.4 Å", "on_the_relaxed_bare_face": "each element's outermost atom lies at a depth of 0.0 Å for O, 0.2 Å for Bi and 0.9 Å for P", "hse06_gap_eV": 4.91, "r2scan_rvv10_gap_without_spin_orbit_coupling_eV": 4.89, "spin_orbit_coupling_included": true, "bare_ionisation_energy_eV": 8.1, "bare_electron_affinity_eV": 3.2}, "film": {"formula": "Si", "space_group": "Fd-3m", "lattice_lengths_A": [5.431, 5.431, 5.431], "face": "(111)", "cells_in_the_ending": 1, "outer_planes_before_relaxing": "Si, Si at 0.8 Å", "note": "The lattice lengths are the unstrained crystal's, and the bare levels the strained film's.", "hse06_gap_eV": 1.12, "r2scan_rvv10_gap_without_spin_orbit_coupling_eV": 0.72, "spin_orbit_coupling_included": false, "bare_ionisation_energy_eV": 5.37, "bare_electron_affinity_eV": 4.26}, "fit": "6 cells of Si(111) on 2 of BiPO₄(0001), with [1-21] along [1-210], in 83.7 Å² and 210 atoms; the film is strained by +4.5% and +4.5% in the plane and −1.8% along its normal", "values": {"valence_offset_eV": 2.36, "conduction_offset_eV": -1.43, "work_of_separation_J_per_m2": 1.72, "shortest_distance_across_A": 1.7, "interface_dipole_eV": -0.37, "alignment": "straddling (type I), with the lower conduction edge in Si and the higher valence edge in Si"}, "standard_errors": {}, "definitions": {"valence_offset_eV": "The film's valence edge less the substrate's.", "conduction_offset_eV": "The film's conduction edge less the substrate's.", "work_of_separation_J_per_m2": "The energy to part the interface into two relaxed slabs, with the film still strained.", "shortest_distance_across_A": "The shortest distance between an atom of the substrate and one of the film.", "interface_dipole_eV": "How far joining raises the film's levels against the substrate's, from where a common vacuum level puts them."}, "search": ["the learned potential PET-MAD, with D3's dispersion, relaxed 32 placings, and has a work of separation of 1.74 J/m² for this one", "BiPO₄(0001) is made neutral by a partly filled outer plane, and ends, before relaxing and in 2 cells of its face, in BiO₄, P₂ at 1.1 Å, Bi₂O₆ at 2.1 Å, O₂ at 2.4 Å", "Si ends, before relaxing and in one cell of its face, in Si, Si at 0.8 Å", "the far face of Si, away from the interface, is capped with hydrogen, which the count of atoms includes"], "other_endings": [], "bonding": "shortest distance across 1.70 Å (Si–O, the film's atom first); contacts within 1.17 times their covalent radii and 0.7 Å of both atoms' shortest: Si–O 4.8 per nm² at 1.70–1.72 Å, Si–Bi 2.4 per nm² at 2.67–2.96 Å", "structure": {"cell_A": [[3.476, 6.021, 0.0], [-10.429, 6.021, 0.0], [0.0, 0.0, 57.6]], "symbols": "Bi O O O O P P O O O O Bi Bi O O O O P P O O O O Bi Bi O O O O P P O O O O Bi Bi O O O O P P O O O O Bi Bi O O O O P P O O O O Bi Bi O O O O P P O O O O Bi Bi O O O O P P O O O O Bi Bi O O O O P P O O O O Bi Bi O O O O P P O O O O Bi Si Si Si Si Si Si Si Si Si Si Si Si Si Si Si Si H Si Si Si Si Si Si Si Si Si Si Si Si Si Si Si Si H Si Si Si Si Si Si Si Si Si Si Si Si Si Si Si Si H Si Si Si Si Si Si Si Si Si Si Si Si Si Si Si Si H Si Si Si Si Si Si Si Si Si Si Si Si Si Si Si Si H Si Si Si Si Si Si Si Si Si Si Si Si Si Si Si Si H", "substrate_atoms": 108, "positions_from_the_learned_potential_A": [[1.59, 2.76, 6.84], [-0.49, 3.24, 6.66], [-4.48, 10.32, 6.89], [-3.02, 3.4, 6.65], [-6.99, 9.99, 6.85], [-1.83, 3.4, 7.51], [-5.7, 9.85, 7.7], [-1.63, 4.7, 8.39], [-5.65, 10.85, 8.93], [-1.83, 2.28, 8.62], [-5.62, 8.47, 8.37], [-0.02, 6.12, 8.69], [-7.05, 5.59, 8.58], [1.3, 3.93, 8.72], [-5.78, 3.88, 8.8], [-1.61, 7.52, 8.84], [-8.64, 7.62, 8.72], [1.5, 2.76, 9.73], [-1.98, 8.72, 9.71], [0.31, 2.48, 10.62], [-3.16, 8.36, 10.62], [-4.31, 3.03, 10.7], [-7.77, 9.04, 10.69], [-1.86, 3.18, 10.7], [-5.29, 9.07, 10.74], [-0.39, 5.38, 10.74], [-7.43, 5.24, 10.82], [1.34, 7.03, 11.02], [-5.66, 6.91, 10.94], [0.47, 6.07, 11.85], [-6.53, 6.01, 11.82], [1.29, 5.07, 12.68], [-5.66, 5.07, 12.68], [-0.44, 6.77, 12.86], [-7.4, 6.77, 12.86], [1.67, 2.89, 12.91], [-1.81, 8.91, 12.91], [-0.87, 3.0, 12.95], [-4.34, 9.02, 12.95], [-3.2, 3.65, 13.14], [-6.68, 9.67, 13.14], [-1.95, 3.38, 13.98], [-5.43, 9.4, 13.98], [-1.56, 4.6, 14.82], [-5.04, 10.62, 14.82], [-2.17, 2.25, 15.01], [-5.64, 8.27, 15.01], [0.14, 6.02, 15.06], [-6.81, 6.02, 15.06], [1.31, 3.77, 15.1], [-5.64, 3.77, 15.1], [-1.56, 7.44, 15.29], [-8.52, 7.44, 15.29], [1.53, 2.65, 16.13], [-1.95, 8.67, 16.13], [0.27, 2.37, 16.97], [-3.2, 8.39, 16.97], [-4.34, 3.02, 17.16], [-7.82, 9.04, 17.16], [-1.81, 3.14, 17.2], [-5.29, 9.16, 17.2], [-0.44, 5.27, 17.25], [-7.4, 5.27, 17.25], [1.29, 6.97, 17.44], [-5.66, 6.97, 17.44], [0.42, 6.02, 18.28], [-6.53, 6.02, 18.28], [1.29, 5.07, 19.12], [-5.66, 5.07, 19.12], [-0.44, 6.77, 19.31], [-7.4, 6.77, 19.31], [1.67, 2.89, 19.35], [-1.81, 8.91, 19.35], [-0.87, 3.0, 19.4], [-4.34, 9.02, 19.4], [-3.2, 3.65, 19.58], [-6.68, 9.67, 19.58], [-1.95, 3.36, 20.44], [-5.42, 9.41, 20.4], [-1.56, 4.59, 21.28], [-5.03, 10.61, 21.3], [-2.16, 2.21, 21.45], [-5.68, 8.3, 21.48], [0.12, 6.03, 21.41], [-6.75, 6.0, 21.42], [1.27, 3.7, 21.53], [-5.5, 3.86, 21.53], [-1.57, 7.48, 21.66], [-8.43, 7.4, 21.86], [-8.86, 8.67, 22.62], [-1.9, 8.72, 22.54], [0.35, 2.34, 23.49], [-3.32, 8.47, 23.16], [-4.38, 2.91, 23.66], [-7.73, 9.2, 23.53], [-1.67, 3.08, 23.79], [-5.54, 9.33, 23.45], [-0.27, 5.12, 23.79], [-7.12, 5.22, 23.69], [1.42, 6.91, 23.94], [-5.68, 7.2, 24.09], [0.59, 5.92, 24.74], [-6.49, 6.1, 24.75], [1.56, 5.02, 25.57], [-5.49, 5.28, 25.63], [-0.35, 6.69, 25.73], [-7.66, 6.68, 25.61], [-2.95, 8.1, 25.43], [-5.98, 6.94, 49.45], [-7.14, 8.94, 48.76], [-7.13, 8.94, 46.4], [-4.82, 8.94, 45.68], [-4.81, 8.94, 43.33], [-5.97, 6.94, 42.6], [-5.97, 6.94, 40.25], [-7.13, 8.94, 39.52], [-7.13, 8.94, 37.17], [-4.81, 8.94, 36.44], [-4.81, 8.94, 34.09], [-5.97, 6.94, 33.36], [-5.96, 6.96, 31.0], [-7.12, 8.97, 30.22], [-7.14, 8.96, 27.83], [-4.78, 8.97, 27.22], [-5.98, 6.94, 50.95], [0.97, 2.92, 49.45], [-0.19, 4.93, 48.76], [-0.18, 4.93, 46.4], [2.13, 4.93, 45.68], [2.14, 4.93, 43.33], [0.98, 2.92, 42.6], [0.98, 2.92, 40.25], [-0.18, 4.93, 39.52], [-0.18, 4.93, 37.17], [2.14, 4.93, 36.44], [2.14, 4.93, 34.09], [0.98, 2.92, 33.36], [1.0, 2.9, 31.0], [-0.18, 4.9, 30.39], [-0.19, 4.76, 28.08], [2.04, 4.95, 27.21], [0.97, 2.92, 50.95], [-5.98, 10.95, 49.45], [-0.19, 0.92, 48.76], [-0.18, 0.91, 46.4], [-8.29, 6.93, 45.68], [-8.29, 6.94, 43.33], [-5.97, 10.95, 42.6], [-5.97, 10.95, 40.25], [-0.18, 0.92, 39.52], [-0.18, 0.91, 37.17], [-8.29, 6.94, 36.44], [-8.29, 6.94, 34.09], [-5.97, 10.95, 33.36], [-6.0, 10.97, 31.01], [-0.17, 0.93, 30.17], [-0.19, 0.96, 27.75], [-8.19, 6.88, 27.22], [-5.98, 10.95, 50.95], [-2.5, 4.93, 49.45], [-3.66, 6.94, 48.76], [-3.66, 6.93, 46.4], [-1.34, 6.93, 45.68], [-1.33, 6.94, 43.33], [-2.5, 4.93, 42.6], [-2.49, 4.93, 40.25], [-3.65, 6.94, 39.52], [-3.65, 6.94, 37.17], [-1.34, 6.94, 36.44], [-1.33, 6.94, 34.09], [-2.5, 4.93, 33.36], [-2.49, 4.93, 31.03], [-3.62, 6.94, 30.28], [-3.66, 6.86, 27.92], [-1.01, 6.84, 27.3], [-2.51, 4.93, 50.95], [0.97, 6.94, 49.45], [-3.66, 2.92, 48.76], [-3.66, 2.92, 46.4], [-1.34, 2.92, 45.68], [-1.33, 2.92, 43.33], [0.98, 6.94, 42.6], [0.98, 6.94, 40.25], [-3.65, 2.92, 39.52], [-3.65, 2.92, 37.17], [-1.34, 2.92, 36.44], [-1.33, 2.92, 34.09], [0.98, 6.94, 33.36], [0.99, 6.95, 30.97], [-3.66, 2.96, 30.24], [-3.62, 2.99, 27.85], [-1.36, 2.97, 26.9], [0.97, 6.94, 50.95], [-2.5, 8.94, 49.45], [-7.14, 4.93, 48.76], [-7.13, 4.93, 46.4], [-4.82, 4.93, 45.68], [-4.81, 4.93, 43.33], [-2.5, 8.94, 42.6], [-2.49, 8.94, 40.25], [-7.13, 4.93, 39.52], [-7.13, 4.93, 37.17], [-4.81, 4.93, 36.44], [-4.81, 4.93, 34.09], [-2.5, 8.94, 33.36], [-2.48, 8.95, 31.02], [-7.15, 4.94, 30.43], [-7.2, 4.9, 28.14], [-5.01, 4.97, 27.25], [-2.51, 8.94, 50.95]], "relaxed_positions_A": [[1.59, 2.76, 6.84], [-0.49, 3.24, 6.66], [-4.48, 10.32, 6.89], [-3.02, 3.4, 6.65], [-6.99, 9.99, 6.85], [-1.83, 3.4, 7.51], [-5.7, 9.85, 7.7], [-1.63, 4.7, 8.39], [-5.65, 10.85, 8.93], [-1.83, 2.28, 8.62], [-5.62, 8.47, 8.37], [-0.02, 6.12, 8.69], [-7.05, 5.59, 8.58], [1.3, 3.93, 8.72], [-5.78, 3.88, 8.8], [-1.61, 7.52, 8.84], [-8.64, 7.62, 8.72], [1.5, 2.76, 9.73], [-1.98, 8.72, 9.71], [0.31, 2.48, 10.62], [-3.16, 8.36, 10.62], [-4.31, 3.03, 10.7], [-7.77, 9.04, 10.69], [-1.86, 3.18, 10.7], [-5.29, 9.07, 10.74], [-0.39, 5.38, 10.74], [-7.43, 5.24, 10.82], [1.34, 7.03, 11.02], [-5.66, 6.91, 10.94], [0.47, 6.07, 11.85], [-6.53, 6.01, 11.82], [1.29, 5.07, 12.68], [-5.66, 5.07, 12.68], [-0.44, 6.77, 12.86], [-7.4, 6.77, 12.86], [1.67, 2.89, 12.91], [-1.81, 8.91, 12.91], [-0.87, 3.0, 12.95], [-4.34, 9.02, 12.95], [-3.2, 3.65, 13.14], [-6.68, 9.67, 13.14], [-1.95, 3.38, 13.98], [-5.43, 9.4, 13.98], [-1.56, 4.6, 14.82], [-5.04, 10.62, 14.82], [-2.17, 2.25, 15.01], [-5.64, 8.27, 15.01], [0.14, 6.02, 15.06], [-6.81, 6.02, 15.06], [1.31, 3.77, 15.1], [-5.64, 3.77, 15.1], [-1.56, 7.44, 15.29], [-8.52, 7.44, 15.29], [1.53, 2.65, 16.13], [-1.95, 8.67, 16.13], [0.27, 2.37, 16.97], [-3.2, 8.39, 16.97], [-4.34, 3.02, 17.16], [-7.82, 9.04, 17.16], [-1.81, 3.14, 17.2], [-5.29, 9.16, 17.2], [-0.44, 5.27, 17.25], [-7.4, 5.27, 17.25], [1.29, 6.97, 17.44], [-5.66, 6.97, 17.44], [0.42, 6.02, 18.28], [-6.53, 6.02, 18.28], [1.29, 5.07, 19.12], [-5.66, 5.07, 19.12], [-0.44, 6.77, 19.31], [-7.4, 6.77, 19.31], [1.67, 2.89, 19.35], [-1.81, 8.91, 19.35], [-0.87, 3.0, 19.4], [-4.34, 9.02, 19.4], [-3.2, 3.65, 19.58], [-6.68, 9.67, 19.58], [-1.95, 3.35, 20.44], [-5.43, 9.39, 20.41], [-1.56, 4.57, 21.3], [-5.04, 10.58, 21.31], [-2.17, 2.19, 21.42], [-5.65, 8.25, 21.45], [0.11, 6.06, 21.44], [-6.79, 5.99, 21.46], [1.29, 3.69, 21.49], [-5.54, 3.8, 21.53], [-1.58, 7.44, 21.63], [-8.46, 7.38, 21.85], [-8.8, 8.69, 22.61], [-1.89, 8.66, 22.56], [0.42, 2.44, 23.53], [-3.27, 8.37, 23.21], [-4.29, 2.87, 23.59], [-7.62, 9.2, 23.44], [-1.65, 3.04, 23.76], [-5.37, 9.2, 23.5], [-0.29, 5.28, 23.87], [-7.29, 5.15, 23.68], [1.68, 6.8, 23.71], [-5.79, 7.04, 24.03], [0.81, 5.98, 24.64], [-6.65, 6.01, 24.74], [1.68, 4.98, 25.47], [-5.71, 5.15, 25.65], [0.23, 7.0, 25.66], [-7.79, 6.66, 25.58], [-3.15, 7.14, 25.65], [-6.1, 6.96, 49.42], [-7.26, 8.97, 48.73], [-7.25, 8.97, 46.37], [-4.94, 8.97, 45.65], [-4.93, 8.97, 43.29], [-6.09, 6.96, 42.57], [-6.09, 6.96, 40.21], [-7.25, 8.97, 39.49], [-7.25, 8.97, 37.13], [-4.93, 8.97, 36.41], [-4.93, 8.97, 34.05], [-6.09, 6.96, 33.33], [-6.08, 6.98, 30.98], [-7.23, 8.98, 30.18], [-7.31, 8.95, 27.77], [-4.99, 8.86, 27.22], [-6.1, 6.96, 50.92], [0.85, 2.95, 49.42], [-0.31, 4.96, 48.73], [-0.3, 4.95, 46.37], [2.02, 4.95, 45.65], [2.02, 4.96, 43.29], [0.86, 2.95, 42.57], [0.86, 2.95, 40.21], [-0.3, 4.96, 39.49], [-0.29, 4.96, 37.13], [2.02, 4.96, 36.41], [2.02, 4.96, 34.05], [0.86, 2.95, 33.33], [0.88, 2.95, 30.95], [-0.29, 4.97, 30.26], [-0.31, 4.93, 27.93], [1.95, 4.96, 27.15], [0.85, 2.95, 50.92], [-6.1, 10.98, 49.42], [-0.31, 0.94, 48.73], [-0.3, 0.94, 46.37], [-8.41, 6.96, 45.65], [-8.41, 6.96, 43.29], [-6.09, 10.98, 42.57], [-6.09, 10.98, 40.21], [-0.3, 0.94, 39.49], [-0.29, 0.94, 37.13], [-8.41, 6.96, 36.41], [-8.41, 6.96, 34.05], [-6.09, 10.98, 33.33], [-6.12, 11.0, 30.98], [-0.27, 0.96, 30.13], [-0.32, 1.0, 27.7], [-8.35, 6.84, 27.18], [-6.1, 10.98, 50.92], [-2.62, 4.96, 49.42], [-3.78, 6.96, 48.73], [-3.78, 6.96, 46.37], [-1.46, 6.96, 45.65], [-1.45, 6.96, 43.29], [-2.61, 4.96, 42.57], [-2.61, 4.96, 40.21], [-3.77, 6.96, 39.49], [-3.77, 6.96, 37.13], [-1.46, 6.96, 36.41], [-1.45, 6.96, 34.05], [-2.61, 4.96, 33.33], [-2.59, 4.94, 31.0], [-3.74, 6.93, 30.33], [-4.23, 6.82, 28.07], [-0.87, 7.07, 26.96], [-2.62, 4.96, 50.92], [0.85, 6.96, 49.42], [-3.78, 2.95, 48.73], [-3.78, 2.95, 46.37], [-1.46, 2.95, 45.65], [-1.45, 2.95, 43.29], [0.86, 6.96, 42.57], [0.86, 6.96, 40.21], [-3.77, 2.95, 39.49], [-3.77, 2.95, 37.13], [-1.46, 2.95, 36.41], [-1.45, 2.95, 34.05], [0.86, 6.96, 33.33], [0.89, 6.99, 30.94], [-3.75, 2.99, 30.2], [-3.66, 3.12, 27.83], [-1.42, 3.07, 26.85], [0.85, 6.96, 50.92], [-2.62, 8.97, 49.42], [-7.26, 4.96, 48.73], [-7.25, 4.95, 46.37], [-4.94, 4.95, 45.65], [-4.93, 4.96, 43.29], [-2.61, 8.97, 42.57], [-2.61, 8.97, 40.21], [-7.25, 4.96, 39.49], [-7.25, 4.96, 37.13], [-4.93, 4.96, 36.41], [-4.93, 4.96, 34.05], [-2.61, 8.97, 33.33], [-2.58, 8.97, 30.98], [-7.27, 4.94, 30.39], [-7.46, 4.79, 28.1], [-5.29, 4.9, 27.29], [-2.62, 8.97, 50.92]], "largest_force_eV_per_A": 0.119}, "spins_of_the_dangling_bonds": ["from a start with opposed spins, and in our DFT code's spheres, the 6 atoms with dangling bonds on Si's joining face keep 0.25 to 0.26 µB, of both signs, when it's bare, and next to none in the joined cell", "spin on the dangling bonds of its joining face lowers Si's bare slab by 0.19 J/m², once it's relaxed again", "starting the dangling bonds with spin lowers the joined cell by next to nothing"], "notes_on_the_results": {"warnings": ["Alone, the slab of Si isn't fully reconstructed, and only its spins keep states out of the depths of its gap. Its bare levels, the dipole and the work may therefore be far from a real surface's, and so may the line-up where the crystals hardly bond.", "BiPO₄'s bare levels, and so the dipole, are those of its partly filled plane, and may be far from a real surface's. So may the line-up, where the crystals hardly bond.", "The joined cell has rearranged, moving an atom of Bi in BiPO₄ by 2.2 Å, and another search could end elsewhere.", "The crystals have begun to react or mix, and the values include that. These atoms have lost at least half of their shortest bonds to their own crystal, and are bonded to the other: 1 Bi of BiPO₄ (from O to Si).", "Alone, the slab of BiPO₄ has rearranged, moving an atom of O by 1.4 Å. Its bare levels are that slab's, and the work is measured against it.", "The dangling bonds' spins were started only in the collinear ways that the method names, on structures that were found without them. r²SCAN often favours magnetism too much, and the real face may have none.", "The comparison with measurements had no search of the whole zone, and took every spin–orbit shift from r²SCAN, so it doesn't test how the edges of BiPO₄ are found here."]}, "run_times": ["structure search with the learned potential PET-MAD and D3 (210 atoms): 605 s on 16 vCPUs (Intel Xeon).", "r²SCAN+rVV10 potentials and edges of a bulk crystal in our DFT code, 2 runs (2 to 18 atoms): 5 to 7 s each on 16 vCPUs (AMD EPYC, Intel Xeon).", "HSE06 band edges of a bulk crystal in our DFT code, 2 runs (2 to 18 atoms): 6 to 23 s each on 16 vCPUs (AMD EPYC, Intel Xeon).", "r²SCAN+rVV10 relaxation of a slab in our DFT code, 3 runs (102 to 210 atoms): 28 to 953 s each on 16 vCPUs (AMD EPYC).", "r²SCAN+rVV10 single point of a slab in our DFT code, 3 runs (102 to 210 atoms): 32 to 213 s each on 16 vCPUs (AMD EPYC, Intel Xeon).", "r²SCAN+rVV10 single point of a slab, from further starts of its spins, in our DFT code, 3 runs (102 atoms): 59 to 240 s each on 16 vCPUs (AMD EPYC, Intel Xeon).", "r²SCAN+rVV10 relaxation of a slab, from further starts of its spins, in our DFT code (102 atoms): 218 s on 16 vCPUs (AMD EPYC).", "r²SCAN+rVV10 single point of a slab, from further starts of its spins, in our DFT code (210 atoms): 368 s on 60 vCPUs (Intel Xeon).", "HSE06 band edges of BiPO₄, at listed points and over the zone, in our DFT code (18 atoms): 28 s on 16 vCPUs (AMD EPYC).", "HSE06 band edges of BiPO₄ over the zone, without and with spin–orbit coupling, each started from r²SCAN, in our DFT code (18 atoms): 442 s on 16 vCPUs (Intel Xeon).", "HSE06 band edges of Si, at listed points and over the zone, in our DFT code (2 atoms): 7 s on 16 vCPUs (AMD EPYC)."]}